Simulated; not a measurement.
{"reaction": "Rh(acac)(cod) + SiH4 → RhH(SiH3)(acac)(cod)", "what": "Oxidative addition in the gas: the metal inserts into the Si–H bond of SiH4.", "abbreviations": {"acac": "acetylacetonate, C5H7O2", "cod": "1,5-cyclooctadiene, C8H12"}, "about": "One reaction of two uncharged molecules in the gas. The first is a precursor for atomic layer or chemical vapour deposition, a fragment of one or the product of its earlier exchanges, and the other a co-reactant, etchant, by-product or radical that it may meet. Such reactions run where doses overlap, and are only analogues of those on a surface. The reaction was listed by rule, so the same pair may react faster in another way, and its molecules may never have been made. Each is taken as a monomer, though some, such as BH3 and many of Al's, dimerise. Formulas show which atoms are joined, and no multiple bonds.", "method": {"program": "PySCF 2.15.1, in Gaussian basis sets with density fitting. Elements beyond Kr have scalar-relativistic core potentials, and lighter ones no relativity.", "search": "The learned potential OrbMol-v2 searched each molecule's shapes, conformers and spins. It sought the path from random guesses with the bonds half made, and by drawing the free molecules together, and followed each saddle down on both sides. Isomers of one complex are taken to interconvert freely.", "structures": "The lowest few forms of each molecule and the lowest path's saddles were relaxed in ωB97X-D3(BJ), in def2-TZVP with def2-SVP on C and H. So were that path's intermediates, and the reactants' complex and the deepest one where the potential binds them by over 34 kJ/mol, in one whole spin. That functional also gave the harmonic vibrations (by finite differences), the dipoles, the Mayer bond orders and the Hirshfeld charges, whose free atoms are spherical, spin-restricted Hartree–Fock ones.", "energies": "Single points on those structures in def2-TZVPD, with no counterpoise correction. ωB97M-V is the main method, and each molecule has the spin that is lowest in it. Open shells are unrestricted, and so is a singlet saddle, pair's complex or molecule with a partly filled d shell, where ωB97X-D3(BJ) finds that lower. Those states were tested for stability only in that functional, from which the others start. The d⁰ molecules of Cr, Ru and Os were tested too, unless a doubt says otherwise, but are taken as open shells only where all four functionals prefer that by 8 kJ/mol or more, since exact exchange favours it. Other singlet molecules are restricted and untested. r²SCAN has no exact exchange, and usually puts barriers too low. Spin–orbit coupling is left out, but for the levels of free O, OH and halogen atoms, which are from separate first-order PBE0 runs in our DFT code.", "thermal_terms": "Ideal gases at 1 bar, of rigid rotors with unscaled harmonic vibrations, each in one conformer. The entropy of modes under about 100 cm⁻¹ is damped by Grimme's formula. All the methods share these terms.", "rates": "Transition-state theory from the free reactants over each saddle, with Eckart's tunnelling. That is in series with their meeting, as hard spheres 5 Å across, and with the products' parting, by detailed balance with such a meeting (or for a single product, with its falling apart at kT/h). They're forward rates, in the limit of high pressure, with any complex in a steady state. An error of 10 kJ/mol changes one eightfold at 300 °C. The shared entropies' error can be tenfold too, and isn't in the spread."}, "known_errors": ["Against measurements on small molecules, ωB97M-V missed three of our five marks. Its reaction enthalpies are off by 7 kJ/mol on average (8%) in 27 cases with no transition metal, which passed, and by 20 (24%) in 14 with one, which missed. Its 16 rates of abstraction are off threefold on average, which passed. Its 12 other rates are off twentyfold, and their changes between like cases by 106%, which missed. The worst are its only two of transition metals: Ti(NMe2)4 with NH3 is ten million times too slow, for no known reason, and Fe(CO)4 with H2, which changes spin, 20,000 times too fast. Its 20 activation energies are off by 7 kJ/mol (42%), which missed. In that order CCSD(T), which lacks that Ti case, is off by 6%, 16%, elevenfold, eightfold and 21%. Four more cases have no calculated rate. Nearly all the rates are of silanes and germanes, and none is of Mo, W, Ru, Rh or Ir, nor of an exchange between centres, a silylation, an addition to an oxo or a transfer of O.", "In 47 random cases with a rate, most of them small, a separate search from other random starts gave one over ten times higher in 1 (2%), by 300,000 times, and over ten times lower in 2.", "DFT refines only the potential's lowest saddle for a stage, unless that fails. "], "molecules": {"Rh(acac)(cod)": {"spin": "singlet", "charges_e": ["Rh +0.34"], "dipole_D": 0.47, "symmetry_number": 2}, "SiH4": {"spin": "singlet", "reacting_bonds": ["Si–H 1.48 Å, order 0.96"], "charges_e": ["Si +0.29"], "dipole_D": 0.0, "symmetry_number": 12}, "RhH(SiH3)(acac)(cod)": {"spin": "singlet", "reacting_bonds": ["Rh–Si 2.28 Å, order 0.94", "Rh–H 1.53 Å, order 0.83"], "charges_e": ["Rh +0.31"], "dipole_D": 3.4, "symmetry_number": 1}}, "the_parted_bond_in_the_product": "Si–H 2.54 Å, order 0.08", "reaction_enthalpy_at_298_K_kJ_mol": {"ωB97M-V": 7.8, "PW6B95-D3(BJ)": 18.5, "PBE0-D3(BJ)": 12.9, "r²SCAN-D4": 2.9, "range": "15.6 kJ/mol, 148% of their mean size", "signs": "agree"}, "of_which_zero_point_kJ_mol": 8.4, "reaction_entropy_at_298_K_J_mol_K": -135.1, "ωB97M-V_reaction_free_energy_at_1_bar_kJ_mol": {"100 °C": 58.8, "200 °C": 73.0, "300 °C": 87.1, "400 °C": 101.0}, "paths": [{"whole_spin": "singlet", "tries": 184, "path": "The lowest found. A lower one may exist.", "stages": [{"saddle_between": "the reactants' complex and the product, by descents in DFT", "imaginary_mode_cm-1": "65i", "enthalpy_over_the_free_reactants_at_298_K_kJ_mol": {"ωB97M-V": 29.8, "PW6B95-D3(BJ)": 31.5, "PBE0-D3(BJ)": 25.2, "r²SCAN-D4": 22.2, "range": "9.3 kJ/mol, 34% of their mean size", "signs": "agree"}, "of_which_zero_point_kJ_mol": 7.6, "entropy_at_298_K_J_mol_K": -147.9, "parting": ["Si–H 1.55 Å, order 0.68"], "forming": ["Rh–Si 2.64 Å, order 0.38", "Rh–H 1.83 Å, order 0.27"], "charge_on_the_first_reactants_atoms_e": 0.06, "structure_Å": "Rh 0.00 0.00 0.00; C 2.14 -0.16 -3.94; H 1.92 -0.73 -4.85; H 3.17 -0.39 -3.61; H 2.10 0.92 -4.15; C 1.19 -0.48 -2.80; O 1.30 0.24 -1.78; C 0.28 -1.56 -2.97; H 0.30 -2.06 -3.94; C -0.56 -2.12 -2.00; C -1.36 -3.35 -2.36; H -2.43 -3.12 -2.23; H -1.19 -3.69 -3.38; H -1.11 -4.16 -1.65; O -0.74 -1.73 -0.80; C 1.28 1.49 0.86; H 1.82 1.88 -0.01; C -0.04 1.89 1.02; H -0.43 2.63 0.31; C -0.84 1.76 2.31; H -0.55 2.55 3.02; H -1.90 1.95 2.06; C -0.72 0.36 2.94; H 0.09 0.34 3.69; H -1.64 0.13 3.49; C -0.48 -0.72 1.89; H -1.27 -1.46 1.78; C 0.83 -1.15 1.50; H 0.90 -2.18 1.13; C 2.13 -0.59 2.03; H 2.94 -0.96 1.38; H 2.35 -0.97 3.05; C 2.14 0.95 2.00; H 3.16 1.32 1.88; H 1.78 1.36 2.96; Si -2.48 0.61 -0.64; H -2.98 2.01 -0.47; H -2.91 -0.16 0.55; H -1.06 0.85 -1.22; H -3.15 0.01 -1.83"}]}], "rates": {"°C": [100, 200, 300, 400], "log10_rate_constant_cm3_per_molecule_and_s": {"ωB97M-V": [-18.4, -17.3, -16.7, -16.1], "PW6B95-D3(BJ)": [-18.6, -17.5, -16.8, -16.3], "PBE0-D3(BJ)": [-17.7, -16.8, -16.2, -15.8], "r²SCAN-D4": [-17.3, -16.5, -16.0, -15.6], "range": [1.3, 1.0, 0.8, 0.7]}, "ωB97M-V_log10_chance_per_collision": [-9.0, -8.0, -7.4, -6.9], "ωB97M-V_limited_at_300_°C_by": "a saddle", "ωB97M-V_tunnelling_factor_at_the_highest_saddle": [1.0, 1.0, 1.0, 1.0]}, "doubts": ["A single product has to lose its energy in collisions, so at a reactor's low pressure the rate can be far lower, or the product may fall apart in another way.", "Some of these results are doubtful; see the notes after them."], "notes_on_the_results": {"doubts": ["In ωB97X-D3(BJ) RhH(SiH3)(acac)(cod) has a singlet form at least 55 kJ/mol lower, in which a new C–H bond has formed and a ligand has left the Rh, so it may not last."]}, "run_times": ["search over shapes, conformers and spins, with the learned potential OrbMol-v2, 2 runs (35 to 40 atoms): 163 to 493 s each on 16 vCPUs (AMD EPYC).", "ωB97X-D3(BJ) relaxations and vibrations, and single points in four functionals, in PySCF (35 atoms): 6,096 s on 16 vCPUs (AMD EPYC).", "search over shapes, conformers and spins, with the learned potential OrbMol-v2 (5 atoms): 13 s on 4 vCPUs (Intel Xeon).", "ωB97X-D3(BJ) relaxations and vibrations, and single points in four functionals, in PySCF (5 atoms): 24 s on 4 vCPUs (AMD EPYC).", "ωB97X-D3(BJ) relaxations and vibrations, and single points in four functionals, in PySCF (40 atoms): 7,625 s on 32 vCPUs (AMD EPYC).", "search for a reaction's path, with the learned potential OrbMol-v2, 2 runs (40 atoms): 2,607 to 4,063 s each on 16 vCPUs (AMD EPYC).", "ωB97X-D3(BJ) saddle search and vibrations, and single points in four functionals, in PySCF (40 atoms): 16,829 s on 32 vCPUs (Intel Xeon)."]}